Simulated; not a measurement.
{"subject": "Segregation of Mg to the Σ5 (310)[001] symmetric tilt boundary of Mo (bcc)", "series": ["Guests at the Σ5 (310)[001] symmetric tilt boundary of Mo (bcc), in which the guest changes", "Mg at the grain boundaries of Mo (bcc), in which the boundary changes", "Mg at the Σ5 (310)[001] symmetric tilt boundary of bcc metals, in which the host changes"], "method": "Plane-wave PAW r²SCAN, at a cutoff of 450 eV, with no spin–orbit coupling, zero-point energy or entropy. The periodic cell has 130 sites and one guest for every 0.78 nm² of the boundary, 9.3 Å from its images. Its size is fixed, and its second boundary, whose atoms are held, is 13.2 Å away. The learned potential PET-MAD proposed forms at the boundary from 19 starts. r²SCAN relaxed 4 of those forms, mostly the likeliest to be lowest. The perfect crystal, in a cell of 128 sites, was searched likewise. The starts had the guest both on sites and in holes, and an atom that it replaces goes to the perfect crystal. A guest beside a vacancy wasn't tried, and a large one may lie lower there. Relaxations ran to 0.015 eV/Å, looser than the program's default, on 5 k-points with a Gaussian smearing of 0.25 eV. Each energy is a single point on 26 k-points, at a smearing of 0.15 eV, with a search for lower electronic states, extrapolated to no smearing. In those the program solves a few k-points and interpolates to the rest, which isn't its default, and the search's trials take a coarser mesh. The other cells' meshes are about as dense. The other methods are such single points on r²SCAN's lowest structures, scaled to their own volume of Mo: PBEsol (300 eV, lengths × 0.9932) and RPBE (300 eV, lengths × 1.008). Neighbours are an element's atoms up to 1.25 times as far as its nearest. A segregation energy is a form's energy less that of the guest's lowest form in the perfect crystal, so a negative one means that the boundary binds it. Whether the guest would dissolve or precipitate isn't tested.", "known_errors": "In our tests on 14 cases in metals, twice the area moved the lowest segregation energy by 0.04 eV on average (6% of the mean size, and at most 0.20 eV), and the change in the work of separation by 0.05 eV on average (5% of the mean size, and at most 0.39 eV). Harder searches on other potentials found a form over 0.05 eV lower, in the bulk or at the boundary, in none of 40 random cases, and on the faces in 1 of 40.", "lab_check": "This sort missed its lab check, of segregation energies in metals. Differences between guests' enthalpies in one metal were off by 0.43 eV, or 139% of their measured size. The median of three of our higher-energy boundaries stood for a polycrystal. Ours is the lowest site's energy at 0 K, while a measurement is made hot, and averages over many sites.", "clean_boundary": {"method": "r²SCAN", "crystal": "bcc", "sigma": 5, "disorientation_deg": 36.87, "energy_J_m2": 1.835, "excess_volume_A": 0.24, "work_of_separation_J_m2": 4.91, "roomiest_hole_radius_A": 2.19, "roomiest_hole_radius_in_the_bulk_A": 1.76, "repeat_in_coincidence_cells": 1, "found_by": "A search of 1,734 trials on interatomic potentials, ranked by the learned PET-MAD, varied the grains' slide, the boundary's number of atoms and its repeat, at the crystal's composition. r²SCAN relaxed the lowest candidates, and this is the lowest of those that ended soundly, or the simplest that ties with it."}, "in_the_perfect_crystal": [{"form": "in place of Mo", "r²SCAN": {"site_without_the_guest": {"neighbours": "14 Mo at a mean 2.91 Å", "Voronoi_volume_A3": 15.6}, "guest_to_neighbours_A": {"Mo": [2.78, 2.78, 2.78, 2.78, 2.78, 2.78, 2.78, 2.78, 3.12, 3.12, 3.12, 3.12, 3.12, 3.12]}, "guest_Voronoi_volume_A3": 16.1, "largest_move_of_the_host_A": 0.05, "guest_Bader_charge_e": 1.56}}], "at_the_boundary": [{"form": "in place of Mo, on the plane (the roomiest site)", "such_places_per_nm2": 6.37, "r²SCAN": {"site_without_the_guest": {"neighbours": "12 Mo at a mean 2.95 Å", "Voronoi_volume_A3": 17.3}, "guest_to_neighbours_A": {"Mo": [2.69, 2.69, 2.77, 2.78, 3.0, 3.0, 3.13, 3.13, 3.13, 3.13, 3.15, 3.16, 3.31, 3.31]}, "guest_Voronoi_volume_A3": 18.2, "largest_move_of_the_host_A": 0.1, "guest_Bader_charge_e": 1.55, "segregation_energy_eV": -0.23}}, {"form": "in place of Mo, 1.2 Å from the plane", "such_places_per_nm2": 12.74, "r²SCAN": {"site_without_the_guest": {"neighbours": "11 Mo at a mean 2.87 Å", "Voronoi_volume_A3": 16.4}, "guest_to_neighbours_A": {"Mo": [2.6, 2.7, 2.71, 2.75, 2.79, 2.8, 3.07, 3.1, 3.13, 3.13, 3.14, 3.17]}, "guest_Voronoi_volume_A3": 17.2, "largest_move_of_the_host_A": 0.11, "guest_Bader_charge_e": 1.54, "segregation_energy_eV": -0.16}}, {"form": "in place of Mo, 2.1 Å from the plane", "such_places_per_nm2": 12.74, "r²SCAN": {"site_without_the_guest": {"neighbours": "13 Mo at a mean 2.90 Å", "Voronoi_volume_A3": 16.0}, "guest_to_neighbours_A": {"Mo": [2.72, 2.73, 2.75, 2.78, 2.8, 2.82, 2.84, 3.05, 3.07, 3.1, 3.13, 3.13, 3.16]}, "guest_Voronoi_volume_A3": 16.9, "largest_move_of_the_host_A": 0.1, "guest_Bader_charge_e": 1.54, "segregation_energy_eV": -0.03}}, {"form": "in place of Mo, 3.1 Å from the plane (the tightest site)", "such_places_per_nm2": 12.74, "r²SCAN": {"site_without_the_guest": {"neighbours": "13 Mo at a mean 2.88 Å", "Voronoi_volume_A3": 15.6}, "guest_to_neighbours_A": {"Mo": [2.71, 2.76, 2.76, 2.77, 2.78, 2.79, 2.8, 2.81, 3.09, 3.1, 3.12, 3.14, 3.15, 3.28]}, "guest_Voronoi_volume_A3": 16.2, "largest_move_of_the_host_A": 0.08, "guest_Bader_charge_e": 1.56, "segregation_energy_eV": 0.12}}], "lowest_form": {"segregation_energy_eV": {"r²SCAN": -0.23, "PBEsol": -0.19, "RPBE": -0.22}, "agreement": "The methods agree on the sign. In r²SCAN, PBEsol and RPBE the boundary binds the guest. They span 0.04 eV, or 17% of the largest."}, "cohesion": {"method": "The cell is parted at the weakest cut that was found for the clean boundary (others may be as weak) by 13 Å of vacuum, with a dipole correction, and relaxed. The change in the work of separation is the guest's energy on the faces less that in its lowest form at the boundary (Rice and Wang's measure), so a positive one strengthens it and a negative one embrittles it. This is ideal brittle parting, with no plasticity, and it matters only as far as the guest gathers there. r²SCAN relaxed 2 of the potential's forms on the faces.", "lab_check": "This sort passed its lab check, of the sign of a guest's effect on cohesion in metals. Most of those measurements are loose, and the size of the change is unchecked.", "with_the_guest_in_its_lowest_form_on_or_just_under_either_face": {"form": "in place of Mo, 0.4 Å beyond the outermost plane of a face", "r²SCAN": {"site_without_the_guest": {"neighbours": "7 Mo at a mean 2.79 Å"}, "guest_off_that_site_A": 0.48, "guest_to_neighbours_A": {"Mo": [2.86, 2.86, 2.93, 2.94, 3.17, 3.18, 3.18, 3.34]}, "largest_move_of_the_host_A": 0.09, "guest_Bader_charge_e": 1.32, "change_in_work_function_eV": -0.08, "segregation_energy_eV": -2.14}, "change_in_work_of_separation_eV_per_guest": {"r²SCAN": -1.91, "PBEsol": -2.0, "RPBE": -1.75}, "at_this_coverage": {"r²SCAN": {"J_m2": -0.39, "percent_of_the_clean_work": -7.9}}, "agreement": "The methods agree on the sign. In r²SCAN, PBEsol and RPBE it lowers the work of separation of the boundary. They span 0.25 eV, or 12% of the largest."}, "with_the_guest_left_where_that_cut_finds_it": "the same form"}, "structure": {"about": "The lowest form at the boundary, relaxed in r²SCAN, in Å, from the guest outwards. The boundary is normal to z.", "cell": [[7.877, 4.982, 0.0], [-7.877, 4.982, 0.0], [0.0, 0.0, 26.391]], "atoms": "Mg 0.00 0.00 0.00; Mo 1.29 0.89 -2.19; Mo -1.29 0.89 2.19; Mo -1.22 -2.16 1.24; Mo 1.22 -2.16 -1.24; Mo -1.90 0.87 -2.15; Mo 1.90 0.87 2.15; Mo -0.42 2.86 -1.20; Mo 0.42 2.86 1.21; Mo 1.98 -2.12 1.19; Mo -1.98 -2.12 -1.18; Mo -3.15 -0.11 0.00; Mo 3.15 -0.11 0.00; Mo -0.33 -1.10 -3.10; Mo 0.32 -1.10 3.11; Mo 2.72 2.84 -1.19; Mo -2.72 2.84 1.20; Mo 2.83 -1.10 -3.12; Mo -2.83 -1.10 3.12; Mo -0.32 1.87 -4.13; Mo 0.32 1.87 4.14; Mo 0.31 -4.11 2.10; Mo -0.31 -4.12 -2.10; Mo 3.48 -1.11 3.12; Mo -3.48 -1.11 -3.12; Mo 4.33 -2.11 -1.20; Mo -4.33 -2.11 1.20; Mo 4.43 0.87 -2.10; Mo -4.43 0.87 2.10; Mo 1.24 3.89 -3.12; Mo -1.25 3.89 3.12; Mo 1.25 -0.12 -5.12; Mo -1.25 -0.12 5.12; Mo -1.26 -3.11 4.13; Mo 1.26 -3.11 -4.13; Mo 2.83 1.87 -4.12; Mo -2.83 1.87 4.13; Mo -1.89 -0.12 -5.11; Mo 1.89 -0.12 5.11; Mo 1.90 -3.11 4.12; Mo -1.90 -3.11 -4.12; Mo 5.04 0.86 2.11; Mo -5.04 0.86 -2.11; Mo 3.47 1.87 4.11; Mo -3.47 1.87 -4.12; Mo -6.29 -0.09 0.00; Mo 6.30 -0.09 -0.01; Mo -0.32 -2.10 -6.09; Mo 0.32 -2.10 6.10; Mo 4.40 -0.11 -5.10; Mo -4.41 -0.11 5.10; Mo 5.98 -1.09 -3.11; Mo -5.98 -1.09 3.11; Mo 1.25 2.88 -6.10; Mo -1.25 2.88 6.10; Mo -1.90 2.88 -6.09; Mo 1.90 2.88 6.10; Mo 2.82 -2.10 -6.10; Mo -2.83 -2.10 6.10; Mo -0.33 0.88 -7.11; Mo 0.32 0.88 7.11; Mo -5.05 -0.12 -5.10; Mo 5.05 -0.11 5.10; Mo 3.47 -2.10 6.11; Mo -3.48 -2.10 -6.10; Mo 2.82 0.88 -7.11; Mo -2.83 0.88 7.11; Mo 3.47 0.88 7.10; Mo -3.48 0.88 -7.10; Mo 1.25 -1.11 -8.10; Mo -1.25 -1.11 8.10; Mo 1.25 -4.11 -7.11; Mo -1.25 -4.10 7.11; Mo -1.90 -1.11 -8.10; Mo 1.90 -1.11 8.10; Mo -0.33 3.87 -8.10; Mo 0.32 3.87 8.10; Mo 7.56 -0.11 -5.10; Mo -7.56 -0.11 5.11; Mo 4.40 -1.11 -8.10; Mo -4.40 -1.11 8.10; Mo 5.97 0.88 -7.10; Mo -5.98 0.88 7.11; Mo 1.25 1.89 -9.08; Mo -1.25 1.89 9.08; Mo -1.90 1.88 -9.08; Mo 1.90 1.89 9.08; Mo -0.33 -3.10 -9.08; Mo 0.32 -3.10 9.08; Mo -5.05 -1.11 -8.10; Mo 5.05 -1.11 8.10; Mo 2.82 -3.10 -9.08; Mo -2.82 -3.10 9.08; Mo -0.34 -0.12 -10.09; Mo 0.33 -0.12 10.09; Mo 4.40 1.88 -9.08; Mo -4.40 1.88 9.09; Mo 2.81 -0.12 -10.09; Mo -2.82 -0.12 10.09; Mo 3.48 -0.12 10.09; Mo -3.49 -0.12 -10.09; Mo 1.26 -2.10 -11.08; Mo -1.26 -2.10 11.09; Mo -1.89 -2.10 -11.08; Mo 1.89 -2.10 11.09; Mo -0.32 2.89 -11.09; Mo 0.32 2.89 11.09; Mo 5.96 -0.13 -10.09; Mo -5.97 -0.12 10.09; Mo 2.83 2.89 -11.08; Mo -2.84 2.89 11.09; Mo 6.63 -0.12 10.09; Mo -6.64 -0.13 -10.09; Mo 1.15 0.89 -12.00; Mo -1.15 0.89 12.00; Mo 4.41 -2.10 -11.08; Mo -4.41 -2.10 11.09; Mo -2.00 0.89 -12.00; Mo 2.00 0.89 12.00; Mo -0.42 -4.09 -12.00; Mo 0.42 -4.09 12.00; Mo 4.30 0.89 -12.00; Mo -4.31 0.89 12.00; Mo 5.15 0.89 12.00; Mo -5.15 0.89 -12.00; Mo 0.00 -1.15 -13.20; Mo 3.15 -1.15 -13.20; Mo -3.15 -1.15 -13.20; Mo 1.57 3.83 -13.20; Mo -1.58 3.83 -13.20"}, "run_times": ["relaxations with the learned potential PET-MAD, which propose the guest's sites, 3 runs (128 to 130 atoms): 74 to 144 s each on 16 vCPUs (AMD EPYC).", "r²SCAN relaxation, 11 runs (128 to 130 atoms): 177 to 713 s each on 8 vCPUs (AMD EPYC).", "r²SCAN single point, with a search for lower electronic states, in the DFT code, 2 runs (128 to 130 atoms): 340 to 596 s each on 16 vCPUs (AMD EPYC).", "r²SCAN single point, with a search for lower electronic states, in the DFT code (128 atoms): 39 s on one H100.", "PBEsol stresses of the perfect crystal, for its lattice, in the DFT code (1 atoms): 5 s on 16 vCPUs (AMD EPYC).", "PBEsol single point, with a search for lower electronic states, in the DFT code (128 atoms): 26 s on one H100.", "PBEsol single point, with a search for lower electronic states, in the DFT code, 2 runs (128 to 130 atoms): 144 to 279 s each on 16 vCPUs (AMD EPYC).", "RPBE stresses of the perfect crystal, for its lattice, in the DFT code (1 atoms): 4 s on 16 vCPUs (AMD EPYC).", "RPBE single point, with a search for lower electronic states, in the DFT code, 3 runs (128 to 130 atoms): 25 to 28 s each on one H200.", "RPBE single point, with a search for lower electronic states, in the DFT code, 2 runs (128 to 130 atoms): 100 to 261 s each on 16 vCPUs (AMD EPYC).", "r²SCAN single point, with a search for lower electronic states, in the DFT code, 6 runs (130 atoms): 40 to 69 s each on one H200.", "PBEsol single point, with a search for lower electronic states, in the DFT code, 3 runs (130 atoms): 28 to 37 s each on one H200.", "RPBE single point, with a search for lower electronic states, in the DFT code (130 atoms): 22 s on one H100.", "r²SCAN relaxation, 2 runs (130 to 131 atoms): 430 to 431 s each on 16 vCPUs (AMD EPYC).", "r²SCAN relaxation (130 atoms): 22 s on one H200."]}